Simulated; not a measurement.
{"formula": "La2Pd3AgSi4", "space_group": "P-4m2", "property": "plasma frequency and Fermi velocity", "method": {"name": "r²SCAN", "program": "The DFT code and BoltzTraP2 26.3.1", "known_error": "In our tests on 28 metals, its plasma frequencies missed the measured ones by 13% in the median and were mostly too high, most of all in the magnets Fe and FeSn, at 1.7 and 2.6 times the measured."}, "notes": ["BoltzTraP2 interpolated the bands from 276 irreducible k-points. The sums over the Fermi surface are at 300 K, without spin–orbit coupling. The plasma frequency is Drude's, unscreened. All electrons are taken to have one mean free path λ, which isn't calculated. Correlations that make electrons heavier are left out."], "values": {"plasma_frequency_eV": 4.78, "rms_fermi_velocity_1e5_m_per_s": 6.59, "resistivity_times_mean_free_path_1e-16_ohm_m2": 14.4, "lowest_plasma_frequency_eV": 3.69, "highest_plasma_frequency_eV": 5.23, "resistivity_times_mean_free_path_along_best_axis_1e-16_ohm_m2": 12.0, "resistivity_times_mean_free_path_along_worst_axis_1e-16_ohm_m2": 23.5}, "structure": {"cell": {"a": 4.3, "c": 10.105}, "sites": [["La", "2g", 0, 0.5, 0.2552], ["Pd", "1a", 0, 0, 0], ["Pd", "2g", 0, 0.5, 0.6167], ["Ag", "1b", 0.5, 0.5, 0], ["Si", "1c", 0.5, 0.5, 0.5], ["Si", "1d", 0, 0, 0.5], ["Si", "2g", 0, 0.5, 0.8619]], "relaxed_in": "r²SCAN", "starting_structure": "a guess, made by putting other elements into a known structure and scaling its cell"}, "ground_state": {"method": "r²SCAN", "program": "dft", "energy_above_hull_meV_per_atom": 34, "magnetic_order": "none"}, "notes_on_the_results": {"notes": ["The plasma frequency is 5.23 eV in the ab plane and 3.69 along c, with a root mean square of 4.78. On their own k-mesh, these sums have 0.38 states per eV and atom at the Fermi level.", "The resistivity times λ is 12.0 × 10⁻¹⁶ Ω m² in the ab plane and 23.5 along c, with a harmonic mean of 14.4."]}, "run_times": {"this_property": ["r²SCAN single point with band energies (10 atoms, 256 k-points, bands at 50 k-points): 26 s on 4 vCPUs (AMD EPYC).", "r²SCAN single point with band energies, 4 runs (10 atoms, 256 k-points): from 14 s (bands at 126 k-points) to 22 s (bands at 320 k-points) on 16 vCPUs, summing to 74 s.", "BoltzTraP2, band interpolation and Boltzmann transport, 3 runs (10 atoms, 6 bands): from 4 s (126 irreducible k-points) to 5 s (276 irreducible k-points) on 4 vCPUs (Intel Xeon), summing to 14 s.", "Together these used 22 vCPU-minutes."]}}